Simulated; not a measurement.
{"material": "MgAuSn", "structure_type": "space group F-43m", "space_group": "F-43m (216)", "method": "Plane-wave PAW DFT, on a perfect, fully ordered crystal. r²SCAN, PBEsol and RPBE each relaxed it at 0 K within its space group, and searched its primitive cell for a lower electronic or magnetic state. Each keeps its own lattice. The main method is r²SCAN, whose lattice and moments any further method takes, with no such search. Spin–orbit coupling is left out unless it's named. The values are thermal means at 295 K over the interpolated bands' Fermi surface, of both spins. ρλ is the resistivity times the mean free path if every state has the same path, and at equal specularity and reflection a lower one usually means that walls and grain boundaries cost less. Its mean is that of the mean conductivity. The ballistic conductance is per area of the named plane. Sheets are counted in the double-zone scheme where the space group sticks bands together. These values have no lab check of their own.", "conventional_cell_by_method": {"r²SCAN": {"a_A": 6.4395}, "PBEsol": {"a_A": 6.4204}, "RPBE": {"a_A": 6.5785}}, "primitive_cell_in_r²SCAN": {"vectors_A": [[0.0, 3.2197, 3.2197], [3.2197, 0.0, 3.2197], [3.2197, 3.2197, 0.0]], "fractional_sites": [["Mg", 0.0, 0.0, 0.0], ["Au", 0.25, 0.25, 0.25], ["Sn", 0.5, 0.5, 0.5]]}, "by_method": {"r²SCAN": {"rho_lambda_1e-16_ohm_m2": 12.0, "ballistic_conductance_1e15_S_m2": {"(001)": 0.624, "(110)": 0.613, "(111)": 0.636, "mean over all planes": 0.625}, "area_of_both_spins_per_A2": 25.5, "mean_speed_1e5_m_s": 11.3, "states_per_eV_and_atom": 0.33}, "PBEsol": {"rho_lambda_1e-16_ohm_m2": 12.1, "ballistic_conductance_1e15_S_m2": {"(001)": 0.619, "(110)": 0.612, "(111)": 0.635, "mean over all planes": 0.622}, "area_of_both_spins_per_A2": 25.4, "mean_speed_1e5_m_s": 10.8, "states_per_eV_and_atom": 0.339}, "RPBE": {"rho_lambda_1e-16_ohm_m2": 12.9, "ballistic_conductance_1e15_S_m2": {"(001)": 0.575, "(110)": 0.574, "(111)": 0.594, "mean over all planes": 0.581}, "area_of_both_spins_per_A2": 23.7, "mean_speed_1e5_m_s": 10.3, "states_per_eV_and_atom": 0.359}, "r²SCAN with spin–orbit coupling": {"rho_lambda_1e-16_ohm_m2": 12.6, "ballistic_conductance_1e15_S_m2": {"(001)": 0.583, "(110)": 0.585, "(111)": 0.612, "mean over all planes": 0.594}, "area_of_both_spins_per_A2": 24.2, "mean_speed_1e5_m_s": 10.5, "states_per_eV_and_atom": 0.335}, "LAK": {"rho_lambda_1e-16_ohm_m2": 11.9, "ballistic_conductance_1e15_S_m2": {"(001)": 0.632, "(110)": 0.616, "(111)": 0.64, "mean over all planes": 0.63}, "area_of_both_spins_per_A2": 25.7, "mean_speed_1e5_m_s": 11.5, "states_per_eV_and_atom": 0.328}, "TASK": {"rho_lambda_1e-16_ohm_m2": 12.0, "ballistic_conductance_1e15_S_m2": {"(001)": 0.625, "(110)": 0.613, "(111)": 0.635, "mean over all planes": 0.624}, "area_of_both_spins_per_A2": 25.5, "mean_speed_1e5_m_s": 11.9, "states_per_eV_and_atom": 0.314}, "HSE06": {"rho_lambda_1e-16_ohm_m2": 11.9, "ballistic_conductance_1e15_S_m2": {"(001)": 0.629, "(110)": 0.616, "(111)": 0.64, "mean over all planes": 0.628}, "area_of_both_spins_per_A2": 25.6, "mean_speed_1e5_m_s": 12.4, "states_per_eV_and_atom": 0.302}}, "mean_rho_lambda": {"range_across_methods_as_percent_of_their_mean": 8.1, "over_copper's_in_the_same_functional": {"r²SCAN": 1.83, "PBEsol": 1.85, "RPBE": 1.86, "r²SCAN with spin–orbit coupling": 1.92, "LAK": 1.81, "TASK": 1.83, "HSE06": 1.81}}, "sheets_in_r²SCAN_at_0_K_with_at_least_1_percent_of_the_area": [{"copies": 1, "form": "open", "percent_of_the_area": 56.0, "mean_speed_1e5_m_s": 9.56}, {"copies": 1, "form": "open", "percent_of_the_area": 38.0, "mean_speed_1e5_m_s": 13.2}, {"copies": 1, "form": "closed, around holes", "percent_of_the_area": 6.5, "mean_speed_1e5_m_s": 14.2}], "percent_of_the_projected_states_within_0.1_eV_of_the_Fermi_level_in_r²SCAN": {"Mg s": 2, "Mg p": 5, "Au s": 3, "Au p": 11, "Au d": 8, "Sn s": 4, "Sn p": 66}, "run_times": ["r²SCAN relaxation of the crystal, with a search for lower electronic states, in the DFT code (3 atoms): 20 s on 32 vCPUs (AMD EPYC).", "PBEsol relaxation of the crystal, with a search for lower electronic states, in the DFT code (3 atoms): 35 s on 32 vCPUs (Intel Xeon).", "RPBE relaxation of the crystal, with a search for lower electronic states, in the DFT code (3 atoms): 27 s on 32 vCPUs (AMD EPYC 9755).", "r²SCAN Fermi surface, in the DFT code (3 atoms): 7 s on 16 vCPUs (AMD EPYC).", "PBEsol Fermi surface, in the DFT code (3 atoms): 8 s on 16 vCPUs (Intel Xeon 6975P-C).", "RPBE Fermi surface, in the DFT code (3 atoms): 9 s on 16 vCPUs (Intel Xeon 6975P-C).", "r²SCAN with spin–orbit coupling Fermi surface, in the DFT code (3 atoms): 21 s on 16 vCPUs (AMD EPYC 9755).", "LAK Fermi surface, in the DFT code (3 atoms): 12 s on 16 vCPUs (AMD EPYC 9755).", "TASK Fermi surface, in the DFT code (3 atoms): 12 s on 16 vCPUs (Intel Xeon 6975P-C).", "HSE06 Fermi surface, in the DFT code (3 atoms): 23 s on 16 vCPUs (Intel Xeon 6975P-C)."]}